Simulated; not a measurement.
{"material": "I4₁/a BaAu₂O₄(100) on Fm-3m HfO₂(111)", "family": "junctions of semiconductors and insulators", "design": {"substrate": "HfO2 Fm-3m", "film": "BaAu2O4", "fit": 1}, "method": "One abrupt interface between two stoichiometric slabs in vacuum, at 0 K, with the film strained to the substrate. Indices are on the axes of each space group's standard setting. Each crystal was relaxed beforehand in r²SCAN+rVV10 in VASP. The learned potential PET-MAD ranked its faces and endings, and with D3 chose the arrangement, and but for magnetic metals and some other magnets set the film's thinning and inner displacements and each slab's far face, which DFT holds as they are. r²SCAN+rVV10 in our DFT code (PAW, 480 eV, dipole correction) relaxed up to 6 Å on each side of the interface, and the same atoms of each slab alone, for up to three pairs of endings. The values are those of the pair whose joined cell has the lowest energy in that DFT, once their unlike far faces are allowed for. The joined cells have the same atoms, and what one far face costs more than another is taken from single points of the same method, on slabs as wide as one repeat of the ending, which have those far faces, as the potential relaxed them, under the same top. Band edges are those of the unstrained bulk crystals in HSE06, plus any spin–orbit shift, lined up by the atoms' potentials in each slab's middle, and followed to the interface along any field there. The spin–orbit shifts of HfO₂ and BaAu₂O₄ are from r²SCAN in VASP.", "check_against_measurements": {"summary": "The valence offsets were compared with published measurements on 103 pairs, whatever face was measured, and the conduction offsets on 40, many of them derived from measured gaps. They were 0.91 and 0.93 eV off (root mean square). Half of the valence offsets were within 0.38 eV, but 19 missed by over 1 eV, and the worst by 3.9 eV. Sorted afterwards, those with a face that is said to be made neutral by a partly filled plane, or with a warning of a field, did no better than predicting no change, and those with a gap of over 6 eV were about 1.2 eV off. The work and the dipole are unchecked. About a fifth of the library was added after this comparison: most of its magnets, ordered alloys and semimetals, every crystal of over 24 atoms, and those with Pr, Nd or a noble gas.", "properties": {"valence offset": {"bar": "missed, with a mean error in a change of 0.92 eV, against a bar of 0.35 and 1.76 for predicting no change", "least_change_taken_as_resolved": "0.95 eV"}, "conduction offset": {"bar": "missed, with a mean error in a change of 0.70 eV, against a bar of 0.35 and 1.42 for predicting no change", "least_change_taken_as_resolved": "0.95 eV"}}}, "known_limit": "Our DFT code often warns that a k-mesh, which is shifted off Γ, lacks the crystal's symmetry. For 107 bulk crystals with that warning, the HSE06 gaps were within 0.1 eV of VASP's. Its effect on the slabs is untested.", "warnings": ["Nothing tests how far the two crystals would react in time, or whether this interface could be grown. Other faces, endings or oxygen contents can give very different values."], "caution": "Some of these results are doubtful; see the notes after them.", "substrate": {"formula": "HfO2", "space_group": "Fm-3m", "lattice_lengths_A": [5.038, 5.038, 5.038], "face": "(111)", "cells_in_the_ending": 1, "outer_planes_before_relaxing": "O, Hf at 0.7 Å, O at 1.5 Å, O at 2.9 Å", "on_the_relaxed_bare_face": "each element's outermost atom lies at a depth of 0.0 Å for O and 0.8 Å for Hf", "hse06_gap_eV": 5.43, "r2scan_rvv10_gap_without_spin_orbit_coupling_eV": 4.29, "spin_orbit_coupling_included": true, "bare_ionisation_energy_eV": 7.87, "bare_electron_affinity_eV": 2.43}, "film": {"formula": "BaAu2O4", "space_group": "I4_1/a", "lattice_lengths_A": [6.426, 6.426, 10.284], "face": "(100)", "cells_in_the_ending": 1, "outer_planes_before_relaxing": "AuO₂, O₂ at 0.8 Å, Ba₂Au₂ at 1.7 Å, O₂ at 2.7 Å (the cut goes through a plane of Au₂O₄, and leaves it partly filled, with AuO₂)", "on_the_relaxed_bare_face": "each element's outermost atom lies at a depth of 0.0 Å for O, 0.2 Å for Au and 1.5 Å for Ba", "note": "The lattice lengths are the unstrained crystal's, and the bare levels the strained film's.", "hse06_gap_eV": 3.0, "r2scan_rvv10_gap_without_spin_orbit_coupling_eV": 1.83, "spin_orbit_coupling_included": true, "bare_ionisation_energy_eV": null, "bare_electron_affinity_eV": null}, "fit": "1 cell of BaAu₂O₄(100) on 6 of HfO₂(111), with [010] along [1-21], in 65.9 Å² and 210 atoms; the film is strained by +3.9% and −4.0% in the plane and −0.2% along its normal", "values": {"valence_offset_eV": 0.29, "conduction_offset_eV": -2.13, "work_of_separation_J_per_m2": 1.96, "shortest_distance_across_A": 1.96, "interface_dipole_eV": null, "alignment": "straddling (type I), with the lower conduction edge in BaAu₂O₄ and the higher valence edge in BaAu₂O₄"}, "standard_errors": {}, "definitions": {"valence_offset_eV": "The film's valence edge less the substrate's.", "conduction_offset_eV": "The film's conduction edge less the substrate's.", "work_of_separation_J_per_m2": "The energy to part the interface into two relaxed slabs, with the film still strained.", "shortest_distance_across_A": "The shortest distance between an atom of the substrate and one of the film.", "interface_dipole_eV": "How far joining raises the film's levels against the substrate's, from where a common vacuum level puts them."}, "search": ["the learned potential PET-MAD, with D3's dispersion, relaxed 48 placings of 3 pairs of endings, and has a work of separation of 1.95 J/m² for this one", "HfO₂ ends, before relaxing and in one cell of its face, in O, Hf at 0.7 Å, O at 1.5 Å, O at 2.9 Å", "BaAu₂O₄ ends, before relaxing and in one cell of its face, in AuO₂, O₂ at 0.8 Å, Ba₂Au₂ at 1.7 Å, O₂ at 2.7 Å (the cut goes through a plane of Au₂O₄, and leaves it partly filled, with AuO₂)"], "other_endings": null, "bonding": "shortest distance across 1.96 Å (O–Hf, the film's atom first); contacts within 1.17 times their covalent radii and 0.7 Å of both atoms' shortest: O–Hf 6.1 per nm² at 1.96–2.30 Å, Au–O 3.0 per nm² at 2.04 Å, Ba–O 3.0 per nm² at 2.69–2.70 Å", "structure": {"cell_A": [[0.0, 6.17, 0.0], [-10.687, 0.0, 0.0], [0.0, 0.0, 53.76]], "symbols": "O Hf O O Hf O O Hf O O Hf O O Hf O O Hf O O Hf O O Hf O O Hf O O Hf O O Hf O O Hf O O Hf O O Hf O O Hf O O Hf O O Hf O O Hf O O Hf O O Hf O O Hf O O Hf O O Hf O O Hf O O Hf O O Hf O O Hf O O Hf O O Hf O O Hf O O Hf O O Hf O O Hf O O Hf O O Hf O O Hf O O Hf O O Hf O O Hf O O Hf O O Hf O O Hf O O Au O O O Ba Ba Au Au O O O O Au Au O O O O Ba Ba Au Au O O O O Au Au O O O O Ba Ba Au Au O O O O Au Au O O O O Ba Ba Au Au O O O O Au Au O O O O Ba Ba Au Au O O O O Au Au O O O O Ba Ba Au Au O O O Au O", "substrate_atoms": 126, "positions_from_the_learned_potential_A": [[-7.12, 2.06, 7.24], [-7.13, 6.16, 8.04], [-5.34, 1.03, 8.77], [-7.12, 6.17, 10.18], [-5.35, 1.03, 10.92], [-7.12, 2.06, 11.64], [-5.34, 1.03, 13.11], [-7.12, 2.06, 13.84], [-7.12, 0.0, 14.57], [-7.12, 2.06, 16.02], [-7.12, 0.0, 16.75], [-5.34, 1.03, 17.48], [-7.12, 0.0, 18.93], [-5.34, 1.03, 19.66], [-7.12, 2.06, 20.38], [-5.34, 1.11, 21.85], [-7.22, 2.0, 22.55], [-7.13, 0.02, 23.18], [-6.97, 2.2, 24.68], [-7.07, 0.27, 25.66], [-5.16, 1.17, 26.33], [-8.9, 5.14, 7.24], [-8.91, 3.08, 8.04], [-7.12, 4.11, 8.77], [-8.91, 3.08, 10.18], [-7.13, 4.11, 10.92], [-8.91, 5.14, 11.64], [-7.12, 4.11, 13.11], [-8.91, 5.14, 13.84], [-8.91, 3.09, 14.57], [-8.91, 5.14, 16.02], [-8.91, 3.09, 16.75], [-7.12, 4.11, 17.48], [-8.91, 3.09, 18.93], [-7.12, 4.11, 19.66], [-8.91, 5.14, 20.38], [-7.12, 4.03, 21.88], [-8.85, 5.05, 22.57], [-9.04, 3.04, 23.44], [-8.52, 5.03, 24.93], [-8.82, 3.11, 25.72], [-7.27, 3.16, 27.03], [-3.56, 2.06, 7.24], [-3.57, 6.16, 8.04], [-1.78, 1.03, 8.77], [-3.56, 6.17, 10.18], [-1.79, 1.03, 10.92], [-3.56, 2.06, 11.64], [-1.78, 1.03, 13.11], [-3.56, 2.06, 13.84], [-3.56, 0.0, 14.57], [-3.56, 2.06, 16.02], [-3.56, 0.0, 16.75], [-1.78, 1.03, 17.48], [-3.56, 0.0, 18.93], [-1.78, 1.03, 19.66], [-3.56, 2.06, 20.38], [-1.79, 1.01, 21.91], [-3.56, 2.09, 22.54], [-3.7, 6.12, 23.35], [-3.44, 2.01, 24.76], [-3.64, 6.12, 25.49], [-2.35, 0.25, 27.18], [-5.34, 5.14, 7.24], [-5.35, 3.08, 8.04], [-3.56, 4.11, 8.77], [-5.34, 3.08, 10.18], [-3.57, 4.11, 10.92], [-5.34, 5.14, 11.64], [-3.56, 4.11, 13.11], [-5.34, 5.14, 13.84], [-5.34, 3.09, 14.57], [-5.34, 5.14, 16.02], [-5.34, 3.09, 16.75], [-3.56, 4.11, 17.48], [-5.34, 3.09, 18.93], [-3.56, 4.11, 19.66], [-5.34, 5.14, 20.38], [-3.55, 4.15, 21.77], [-5.38, 5.18, 22.57], [-5.15, 3.21, 23.35], [-5.59, 5.15, 24.94], [-5.2, 3.05, 25.39], [-3.68, 4.18, 26.2], [-10.69, 2.06, 7.24], [-0.0, 6.16, 8.04], [-8.9, 1.03, 8.77], [-10.69, 6.17, 10.18], [-8.91, 1.03, 10.92], [-0.0, 2.06, 11.64], [-8.91, 1.03, 13.11], [0.0, 2.06, 13.84], [-0.0, 0.0, 14.57], [0.0, 2.06, 16.02], [-0.0, 0.0, 16.75], [-8.91, 1.03, 17.48], [-0.0, 0.0, 18.93], [-8.91, 1.03, 19.66], [0.0, 2.06, 20.38], [-8.93, 1.08, 21.83], [-0.04, 2.05, 22.66], [-10.51, 6.04, 23.28], [-0.63, 1.69, 24.74], [-10.47, 6.0, 25.35], [-8.96, 1.13, 25.68], [-1.78, 5.14, 7.24], [-1.78, 3.08, 8.04], [-10.69, 4.11, 8.77], [-1.78, 3.08, 10.18], [-0.01, 4.11, 10.92], [-1.78, 5.14, 11.64], [-0.0, 4.11, 13.11], [-1.78, 5.14, 13.84], [-1.78, 3.09, 14.57], [-1.78, 5.14, 16.02], [-1.78, 3.09, 16.75], [-0.0, 4.11, 17.48], [-1.78, 3.09, 18.93], [0.0, 4.11, 19.66], [-1.78, 5.14, 20.38], [-10.68, 4.08, 21.81], [-1.79, 5.14, 22.53], [-1.81, 3.2, 23.23], [-1.82, 5.31, 24.73], [-1.85, 3.29, 25.39], [-10.67, 4.01, 25.75], [-3.78, 5.57, 46.52], [-5.5, 4.65, 46.34], [-7.38, 4.16, 46.24], [-4.6, 2.95, 45.9], [-1.13, 6.13, 45.55], [-9.79, 4.78, 45.08], [-6.85, 1.8, 45.0], [-2.92, 3.14, 44.86], [-2.95, 0.13, 44.87], [-1.09, 3.28, 44.08], [-4.83, 0.33, 44.05], [-9.16, 2.57, 43.53], [-7.48, 5.73, 43.52], [-0.26, 1.62, 43.37], [-5.69, 4.82, 43.35], [-2.1, 0.82, 43.15], [-3.88, 3.94, 43.17], [-10.09, 6.09, 42.71], [-6.53, 3.09, 42.71], [-4.32, 1.63, 41.75], [-1.61, 4.71, 41.78], [-8.32, 0.08, 41.78], [-8.32, 3.17, 41.79], [-6.52, 0.19, 40.85], [-10.12, 3.28, 40.85], [-3.84, 5.58, 40.27], [-2.11, 2.49, 40.27], [-5.64, 4.68, 40.16], [-0.3, 1.6, 40.16], [-7.45, 3.78, 40.05], [-9.18, 0.7, 40.05], [-4.77, 3.0, 39.48], [-1.17, 6.08, 39.47], [-9.66, 4.68, 38.56], [-6.97, 1.6, 38.56], [-2.97, 3.14, 38.56], [-2.97, 0.05, 38.56], [-1.17, 3.28, 37.65], [-4.78, 0.19, 37.65], [-9.18, 2.5, 37.07], [-7.45, 5.58, 37.07], [-0.3, 1.6, 36.96], [-5.64, 4.68, 36.96], [-2.11, 0.69, 36.85], [-3.84, 3.78, 36.85], [-10.11, 6.09, 36.27], [-6.51, 3.0, 36.26], [-4.32, 1.6, 35.35], [-1.63, 4.68, 35.35], [-8.32, 0.05, 35.35], [-8.32, 3.14, 35.35], [-6.52, 0.19, 34.44], [-10.12, 3.28, 34.44], [-3.84, 5.58, 33.86], [-2.11, 2.49, 33.86], [-5.64, 4.68, 33.75], [-0.3, 1.6, 33.75], [-7.45, 3.78, 33.64], [-9.18, 0.7, 33.64], [-4.77, 3.0, 33.07], [-1.17, 6.08, 33.06], [-9.58, 4.61, 32.24], [-6.94, 1.55, 32.11], [-2.97, 3.14, 32.15], [-2.97, 0.05, 32.14], [-1.14, 3.29, 31.29], [-4.74, 0.19, 31.14], [-9.13, 2.51, 30.61], [-7.38, 5.67, 30.44], [-0.28, 1.6, 30.62], [-5.61, 4.68, 30.42], [-2.1, 0.74, 30.46], [-3.82, 3.74, 30.4], [-10.13, 6.02, 30.19], [-6.41, 2.95, 29.82], [-4.29, 1.58, 28.86], [-1.42, 4.65, 29.04], [-8.63, 5.94, 28.87], [-8.16, 2.82, 28.84], [-7.17, 6.02, 27.56], [-9.85, 2.76, 27.75], [-2.02, 2.82, 27.4], [-0.71, 1.4, 27.6], [-10.18, 5.96, 27.56]], "relaxed_positions_A": [[-7.12, 2.06, 7.24], [-7.13, 6.16, 8.04], [-5.34, 1.03, 8.77], [-7.12, 6.17, 10.18], [-5.35, 1.03, 10.92], [-7.12, 2.06, 11.64], [-5.34, 1.03, 13.11], [-7.12, 2.06, 13.84], [-7.12, 0.0, 14.57], [-7.12, 2.06, 16.02], [-7.12, 0.0, 16.75], [-5.34, 1.03, 17.48], [-7.12, 0.0, 18.93], [-5.34, 1.03, 19.66], [-7.12, 2.06, 20.38], [-5.34, 1.11, 21.85], [-7.22, 2.0, 22.56], [-7.13, 0.03, 23.2], [-6.96, 2.22, 24.68], [-7.07, 0.28, 25.65], [-5.17, 1.17, 26.34], [-8.9, 5.14, 7.24], [-8.91, 3.08, 8.04], [-7.12, 4.11, 8.77], [-8.91, 3.08, 10.18], [-7.13, 4.11, 10.92], [-8.91, 5.14, 11.64], [-7.12, 4.11, 13.11], [-8.91, 5.14, 13.84], [-8.91, 3.09, 14.57], [-8.91, 5.14, 16.02], [-8.91, 3.09, 16.75], [-7.12, 4.11, 17.48], [-8.91, 3.09, 18.93], [-7.12, 4.11, 19.66], [-8.91, 5.14, 20.38], [-7.12, 4.03, 21.89], [-8.84, 5.05, 22.58], [-9.04, 3.04, 23.45], [-8.52, 5.02, 24.92], [-8.84, 3.1, 25.7], [-7.26, 3.13, 27.02], [-3.56, 2.06, 7.24], [-3.57, 6.16, 8.04], [-1.78, 1.03, 8.77], [-3.56, 6.17, 10.18], [-1.79, 1.03, 10.92], [-3.56, 2.06, 11.64], [-1.78, 1.03, 13.11], [-3.56, 2.06, 13.84], [-3.56, 0.0, 14.57], [-3.56, 2.06, 16.02], [-3.56, 0.0, 16.75], [-1.78, 1.03, 17.48], [-3.56, 0.0, 18.93], [-1.78, 1.03, 19.66], [-3.56, 2.06, 20.38], [-1.79, 1.02, 21.92], [-3.56, 2.09, 22.55], [-3.69, 6.12, 23.35], [-3.45, 2.01, 24.77], [-3.65, 6.13, 25.48], [-2.34, 0.25, 27.19], [-5.34, 5.14, 7.24], [-5.35, 3.08, 8.04], [-3.56, 4.11, 8.77], [-5.34, 3.08, 10.18], [-3.57, 4.11, 10.92], [-5.34, 5.14, 11.64], [-3.56, 4.11, 13.11], [-5.34, 5.14, 13.84], [-5.34, 3.09, 14.57], [-5.34, 5.14, 16.02], [-5.34, 3.09, 16.75], [-3.56, 4.11, 17.48], [-5.34, 3.09, 18.93], [-3.56, 4.11, 19.66], [-5.34, 5.14, 20.38], [-3.55, 4.15, 21.77], [-5.38, 5.18, 22.58], [-5.14, 3.21, 23.35], [-5.58, 5.15, 24.93], [-5.2, 3.06, 25.39], [-3.68, 4.18, 26.22], [-10.69, 2.06, 7.24], [-0.0, 6.16, 8.04], [-8.9, 1.03, 8.77], [-10.69, 6.17, 10.18], [-8.91, 1.03, 10.92], [-0.0, 2.06, 11.64], [-8.91, 1.03, 13.11], [0.0, 2.06, 13.84], [0.0, 0.0, 14.57], [0.0, 2.06, 16.02], [0.0, 0.0, 16.75], [-8.91, 1.03, 17.48], [0.0, 0.0, 18.93], [-8.91, 1.03, 19.66], [0.0, 2.06, 20.38], [-8.93, 1.07, 21.83], [-0.04, 2.05, 22.67], [-10.52, 6.03, 23.28], [-0.64, 1.68, 24.74], [-10.48, 6.0, 25.35], [-8.95, 1.13, 25.62], [-1.78, 5.14, 7.24], [-1.78, 3.08, 8.04], [-10.69, 4.11, 8.77], [-1.78, 3.08, 10.18], [-0.01, 4.11, 10.92], [-1.78, 5.14, 11.64], [0.0, 4.11, 13.11], [-1.78, 5.14, 13.84], [-1.78, 3.09, 14.57], [-1.78, 5.14, 16.02], [-1.78, 3.09, 16.75], [0.0, 4.11, 17.48], [-1.78, 3.09, 18.93], [0.0, 4.11, 19.66], [-1.78, 5.14, 20.38], [-10.68, 4.07, 21.81], [-1.78, 5.14, 22.53], [-1.82, 3.21, 23.24], [-1.83, 5.32, 24.74], [-1.86, 3.29, 25.4], [-10.68, 4.01, 25.75], [-3.77, 5.57, 46.49], [-5.5, 4.65, 46.31], [-7.37, 4.15, 46.22], [-4.59, 2.95, 45.87], [-1.12, 6.13, 45.52], [-9.78, 4.77, 45.06], [-6.85, 1.79, 44.97], [-2.92, 3.14, 44.83], [-2.94, 0.13, 44.84], [-1.08, 3.27, 44.05], [-4.83, 0.32, 44.02], [-9.15, 2.56, 43.51], [-7.47, 5.73, 43.49], [-0.25, 1.61, 43.34], [-5.68, 4.82, 43.32], [-2.09, 0.82, 43.12], [-3.88, 3.94, 43.14], [-10.08, 6.09, 42.69], [-6.52, 3.09, 42.68], [-4.31, 1.63, 41.72], [-1.6, 4.71, 41.75], [-8.31, 0.08, 41.75], [-8.31, 3.17, 41.76], [-6.51, 0.19, 40.82], [-10.11, 3.27, 40.83], [-3.83, 5.58, 40.25], [-2.1, 2.49, 40.25], [-5.63, 4.68, 40.14], [-0.29, 1.59, 40.13], [-7.44, 3.78, 40.02], [-9.17, 0.69, 40.03], [-4.76, 3.0, 39.45], [-1.16, 6.08, 39.44], [-9.65, 4.68, 38.53], [-6.96, 1.6, 38.53], [-2.96, 3.13, 38.53], [-2.96, 0.05, 38.53], [-1.17, 3.27, 37.62], [-4.77, 0.19, 37.62], [-9.17, 2.49, 37.04], [-7.44, 5.57, 37.04], [-0.29, 1.59, 36.93], [-5.64, 4.68, 36.93], [-2.1, 0.69, 36.82], [-3.83, 3.78, 36.82], [-10.1, 6.09, 36.25], [-6.5, 2.99, 36.24], [-4.31, 1.59, 35.33], [-1.62, 4.68, 35.32], [-8.31, 0.05, 35.33], [-8.31, 3.13, 35.33], [-6.51, 0.19, 34.41], [-10.11, 3.27, 34.42], [-3.83, 5.58, 33.83], [-2.1, 2.49, 33.83], [-5.63, 4.68, 33.72], [-0.29, 1.59, 33.72], [-7.44, 3.78, 33.61], [-9.17, 0.69, 33.61], [-4.76, 3.0, 33.04], [-1.16, 6.08, 33.03], [-9.57, 4.61, 32.2], [-6.94, 1.56, 32.08], [-2.96, 3.14, 32.12], [-2.96, 0.05, 32.12], [-1.13, 3.3, 31.27], [-4.73, 0.19, 31.12], [-9.12, 2.51, 30.59], [-7.36, 5.67, 30.42], [-0.27, 1.61, 30.61], [-5.6, 4.68, 30.4], [-2.09, 0.74, 30.46], [-3.81, 3.75, 30.39], [-10.12, 6.02, 30.18], [-6.41, 2.95, 29.79], [-4.27, 1.59, 28.84], [-1.44, 4.67, 29.03], [-8.63, 5.93, 28.86], [-8.16, 2.81, 28.82], [-7.18, 5.98, 27.55], [-9.85, 2.75, 27.74], [-2.03, 2.81, 27.42], [-0.7, 1.4, 27.6], [-10.17, 5.96, 27.54]], "largest_force_eV_per_A": 0.063}, "notes_on_the_results": {"warnings": ["Alone, the slab of BaAu₂O₄ has states deep in its gap, as a face that isn't fully reconstructed does. Its bare levels, the dipole and the work may therefore be far from a real surface's, and so may the line-up where the crystals hardly bond.", "The joined cell has rearranged, moving an atom of O in HfO₂ by 1.4 Å and an atom of O in BaAu₂O₄ by 1.4 Å, and another search could end elsewhere.", "The crystals have begun to react or mix, and the values include that. These atoms have lost at least half of their shortest bonds to their own crystal, and are bonded to the other: 1 O of HfO₂ (from Hf to Au).", "The comparison with measurements ranked the pairs of endings by their works of separation less the learned potential's costs of cutting their faces, and wasn't repeated with this ranking."], "why_null": "Values of bare_ionisation_energy_eV, bare_electron_affinity_eV, interface_dipole_eV and other_endings that aren't known to be sound are left out."}, "run_times": ["structure search with the learned potential PET-MAD and D3 (210 atoms): 626 s on 16 vCPUs (AMD EPYC).", "r²SCAN+rVV10 potentials and edges of a bulk crystal in our DFT code, 2 runs (3 to 14 atoms): 7 s each on 16 vCPUs (AMD EPYC, Intel Xeon).", "HSE06 band edges of a bulk crystal in our DFT code, 2 runs (3 to 14 atoms): 8 to 18 s each on 16 vCPUs (Intel Xeon).", "r²SCAN+rVV10 relaxation of a slab in our DFT code, 9 runs (84 to 210 atoms): 87 to 3,986 s each on 16 vCPUs (AMD EPYC, Intel Xeon).", "r²SCAN+rVV10 single point of a slab in our DFT code, 7 runs (84 to 210 atoms): 40 to 575 s each on 16 vCPUs (AMD EPYC, Intel Xeon).", "r²SCAN+rVV10 single points of two or three slabs that differ in their far faces, for the ranking, in our DFT code, 2 runs (84 atoms): 217 to 507 s each on 16 vCPUs (Intel Xeon).", "HSE06 band edges of HfO₂, at listed points and over the zone, in our DFT code (3 atoms): 7 s on 16 vCPUs (Intel Xeon).", "HSE06 band edges of BaAu₂O₄, at listed points and over the zone, in our DFT code (14 atoms): 23 s on 16 vCPUs (Intel Xeon)."]}